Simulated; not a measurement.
{"series": "Adsorption of XeF2 on Si₀.₅Ge₀.₅(100)", "what_changes": "how the surface is ended", "about": "These values are gathered from the members' own records, and the series may have further members that aren't given here. A pair of members is compared in the methods that have both. The methods disagree on it if two put it in opposite orders, each by more than any stated margin, and it's otherwise too close to tell if one is within that margin. Signs are counted likewise. A percentage is null where the mean size is within the margin. Agreement between methods doesn't show that they're right.", "quantities": [{"quantity": "adsorption energy, in eV", "methods_and_checks": ["Plane-wave PAW DFT, with one adsorbate in a periodic slab's cell. A learned potential proposed the poses, r²SCAN+rVV10 relaxed the best, and the other functionals took its lowest structure, which they relaxed again on metals and left as it was elsewhere, so another form may be lower in them. Each value is for the lowest structure found in which the adsorbate stays whole, counted from the clean slab and the free adsorbate, and is negative for binding. A member that reacted in every start, or in effect in its lowest structure, is missing. Reactions weren't searched for and no barrier was calculated, so a member with no remark on a lower product may be only metastable too. Members can also differ in their cell, as each one's coverage shows, and unlike surfaces in their slab's thickness and in how fully they're ended."], "members": [{"member": "Si₀.₅Ge₀.₅(100)-(2×1), with one Cl on each dimer atom", "note": "0.8 per nm²; no bond to the surface; the search also met a lower product of a reaction, at -5.23 eV in r²SCAN+rVV10; its class is unchecked against measurements", "r²SCAN+rVV10": -0.43, "rev-vdW-DF2": -0.33, "RPBE-D3": -0.18, "HSE06-D3": -0.36, "ωB97M-V": -0.52}, {"member": "Si₀.₅Ge₀.₅(100)-(2×1), with one H on each dimer atom", "note": "0.8 per nm²; no bond to the surface; the search also met a lower product of a reaction, at -5.90 eV in r²SCAN+rVV10; its class is unchecked against measurements", "r²SCAN+rVV10": -0.33, "rev-vdW-DF2": -0.29, "RPBE-D3": -0.25, "HSE06-D3": -0.34, "ωB97M-V": -0.36}, {"member": "Si₀.₅Ge₀.₅(100), with OH on each dimer's Si and H on its Ge, on alternate sides of the row", "note": "0.8 per nm²; hydrogen-bonded; the search also met a lower product of a reaction, at -6.48 eV in r²SCAN+rVV10; its class is unchecked against measurements", "r²SCAN+rVV10": -0.44, "rev-vdW-DF2": -0.37, "RPBE-D3": -0.3, "HSE06-D3": -0.43, "ωB97M-V": -0.45}], "agreement": {"margin": 0.05, "all methods": {"on_each_member's_sign": {"agree": 3, "disagree": 0}, "on_each_pair's_order": {"agree": 0, "disagree": 2, "too_close_to_tell": 1}}, "rev-vdW-DF2 against r²SCAN+rVV10": {"on_each_member's_sign": {"agree": 3, "disagree": 0}, "on_each_pair's_order": {"agree": 1, "disagree": 0, "too_close_to_tell": 2}, "mean_difference": 0.07, "mean_absolute_difference_as_percent_of_the_mean_size": 17.5, "mean_absolute_difference_in_changes_between_members_as_percent_of_their_mean_size": 54.5}, "RPBE-D3 against r²SCAN+rVV10": {"on_each_member's_sign": {"agree": 3, "disagree": 0}, "on_each_pair's_order": {"agree": 0, "disagree": 1, "too_close_to_tell": 2}, "mean_difference": 0.157, "mean_absolute_difference_as_percent_of_the_mean_size": 39.2, "mean_absolute_difference_in_changes_between_members_as_percent_of_their_mean_size": 154.5}, "HSE06-D3 against r²SCAN+rVV10": {"on_each_member's_sign": {"agree": 3, "disagree": 0}, "on_each_pair's_order": {"agree": 1, "disagree": 0, "too_close_to_tell": 2}, "mean_difference": 0.0233, "mean_absolute_difference_as_percent_of_the_mean_size": 7.5, "mean_absolute_difference_in_changes_between_members_as_percent_of_their_mean_size": 72.7}, "ωB97M-V against r²SCAN+rVV10": {"on_each_member's_sign": {"agree": 3, "disagree": 0}, "on_each_pair's_order": {"agree": 2, "disagree": 0, "too_close_to_tell": 1}, "mean_difference": -0.0433, "mean_absolute_difference_as_percent_of_the_mean_size": 10.8, "mean_absolute_difference_in_changes_between_members_as_percent_of_their_mean_size": 72.7}}}]}